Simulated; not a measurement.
{"formula": "Cs3VO3Se", "space_group": "P2_1/m", "property": "orbital make-up of the electronic states", "method": {"name": "r²SCAN+rVV10, with Löwdin's projections of the states", "program": "our DFT code", "known_error": "In our tests on 61 crystals, our DFT code and VASP agreed within 0.05 eV on a centre and 1 point on a share nine times in ten, but another choice of orbitals often changes a share by 10 to 60% of itself, and typically moves a centre by 0.1 eV, or by 0.3 for an early metal's d and 0.7 for a metal's p."}, "notes": ["Our DFT code projects the states on free atoms' orbitals, made orthogonal by Löwdin's method, and our own script averages over energy, so counts and shares are approximate.", "A shell's centre is the mean energy of the middle 80% of its filled states, over all its element's atoms, and its marks are the means around their 10% and 90% points. Its count includes its share of the bonds, so a formally empty shell has one too.", "What a shell has below the lowest energy that is counted, as in the 2s bands of N, O and F, is left out, so its count can be short.", "Energies are from the valence-band top, and states are counted down to −12 eV, or −17 for Cs 5p. A shell may have gaps between its marks, so its centre is a mean and needn't be a level. Weight in a distant band can pull a mark far out, and the centre too.", "The shares of the highest filled and the lowest empty state are means over any states that are degenerate with them. Those within 0.3 eV can differ, since a flatter band nearby can outweigh that state.", "The rest of the states lies in shells that aren't named, such as most elements' outer s, or in no orbital, as between the atoms. Most metals' empty p shells aren't projected on, so their neighbours' counts and shares take in part of that weight.", "The empty d shell of Cs isn't projected on, so the other atoms' shares take in part of that weight.", "These states are calculated without spin–orbit coupling, which would split Cs 5p and Se 4p.", "The remaining notes are on the crystal's structure and ground state.", "In a chromate or an alkali metal's vanadate, the gap in r²SCAN+rVV10 can be too wide, as four were by 15 to 23% in our tests."], "structure": {"cell": {"a": 6.948, "b": 6.326, "c": 9.714, "beta": 100.49}, "sites": [["Cs", "2e", 0.1673, 0.25, 0.0328], ["Cs", "2e", 0.2425, 0.25, 0.5086], ["Cs", "2e", 0.7029, 0.25, 0.2377], ["V", "2e", 0.8136, 0.25, 0.7045], ["O", "2e", 0.6955, 0.25, 0.5368], ["O", "4f", 0.0464, 0.5313, 0.2614], ["Se", "2e", 0.5821, 0.25, 0.8566]], "relaxed_in": "r²SCAN+rVV10", "starting_structure": "a guess, made by putting other elements into another crystal's structure, and relaxing or resizing it with learned potentials"}, "values": {"filled_shells": {"Cs 5p": {"electrons_per_atom": 5.9, "centre_eV": -7.51, "lower_mark_eV": -8.0, "upper_mark_eV": -6.9}, "V 3d": {"electrons_per_atom": 3.1, "centre_eV": -3.1, "lower_mark_eV": -3.7, "upper_mark_eV": -2.1}, "O 2p": {"electrons_per_atom": 4.9, "centre_eV": -2.39, "lower_mark_eV": -3.5, "upper_mark_eV": -1.1}, "Se 4p": {"electrons_per_atom": 5.1, "centre_eV": -0.67, "lower_mark_eV": -1.8, "upper_mark_eV": -0.1}}, "shares_within_0.3_eV_of_the_valence_band_top_percent": {"Se 4p": 78, "O 2p": 15, "V 3d": 1, "the rest": 6}, "shares_within_0.3_eV_of_the_conduction_band_bottom_percent": {"V 3d": 64, "O 2p": 21, "Se 4p": 4, "the rest": 10}, "shares_of_the_highest_filled_state_percent": {"Se 4p": 79, "O 2p": 16, "V 3d": 2, "the rest": 4}, "shares_of_the_lowest_empty_state_percent": {"V 3d": 62, "O 2p": 18, "Se 4p": 3, "the rest": 17}}, "ground_state": {"method": "r²SCAN+rVV10", "program": "our DFT code", "energy_above_hull_meV_per_atom": 0, "magnetic_order": "none"}, "notes_on_the_results": {"notes": ["The highest energy at which Cs 5p holds most of the states is −7.00 eV, and the next band begins 3.50 eV above that."]}, "run_times": {"this_property": ["Our DFT code, r²SCAN+rVV10 single point with density of states (16 atoms, 48 k-points, 432-point k-mesh for the density of states): 64 s on 16 vCPUs (Intel Xeon)."]}}